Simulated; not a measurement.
{"property": "nucleation of a metal on a surface: a small cluster, flat against heaped", "metal": "Ni", "atoms": 2, "substrate": "monolayer MoS₂", "series": ["Ni clusters on monolayer MoS₂, by the number of atoms", "Clusters of 2 atoms on monolayer MoS₂, by the metal", "Clusters of 2 Ni atoms, by the substrate"], "slab": "It's one free-standing layer. Its cell has 48 atoms.", "method": "Plane-wave PAW DFT, with a dipole correction, a 2×2 k-mesh and 0.03 eV of Gaussian smearing, from which the energies are extrapolated to none. r²SCAN+rVV10 (cutoff 510 eV) chose the structures. PBEsol (420 eV) and rev-vdW-DF2 (420 eV) relaxed those again wherever they give a value, with no wider search. Each of these has its own lattice constant. HSE06+D3(BJ) (420 eV) gives single points on r²SCAN+rVV10's structures. In the DFT code each final energy had a search for lower electronic states with collinear spins, which doesn't try every magnetic order. There is no spin–orbit, zero-point or thermal term, and no vibrations were calculated. The free atom is in each method's lowest state, which needn't be the real atom's.", "search": "The learned potentials PET-MAD-S v1.6.0 and PET-OMat-S v1.0.0 (with D3) and a third one relaxed 350 random, grown and altered starts, and any that split or came within 4.3 Å of its periodic image was dropped. r²SCAN+rVV10 at 450 eV on a 1×1 k-mesh shifted off Γ began to relax 17 of their low structures, and went on with 2, of which 2 had the full settings. A potential also chose some of the relaxations' steps, but every structure here ends on DFT's own forces (at most 0.06 eV/Å, or 0.08 in the other relaxed methods).", "definitions": "A cluster is heaped if an atom sits on top of others, or stands over 1.2 Å above one and clearly further from the slab, so an upright one counts. Any other is called flat, and can be tilted, puckered or even three-dimensional. Either may be a saddle. One under which a bond of the slab has parted counts apart, as reacted. Reactions, alloying and defects weren't searched for. But for their difference, the energies are of the lower of flat and heaped, and a positive binding is a gain.", "known_errors": "This method missed our own marks against measurements. In r²SCAN+rVV10, dimers' binding on metals had a median error of 47% (0.09 eV; always guessing the measured median gives 34%), too strong in 6 of 14, with the right sign in 10 of 11 changes over 0.1 eV. Lone atoms' binding, nearly all on metals, had a median error of 26% (0.53 eV; always guessing the measured median gives 15%), too strong in 21 of 26, with the right sign in 48 of 62 changes over 0.1 eV. Whether the flat cluster of six is the lower gave the observed wetting in 50 of 59 pairs, and wrongly said 'wets' in 9 and 'does not wet' in 0, while guessing that metals alone are wetted gets 50. No nitride, silica or passivated face was among these. A search of twice the effort from another seed, on 25 random pairs of this sort, ended over 0.1 eV lower for 8 of 129 structures and as much higher for 1 (by at most 1.2 eV, or 11% of that one's binding against free atoms). It found 6 forms that the first hadn't, and missed 3. With a denser mesh (and a metal one layer thicker) or a wider sheet, the binding per atom of 12 clusters of four against free atoms moved by at most 0.09 eV (2%). Heaped less flat moved by at most 0.11 eV (10% of its mean size), but for one case whose new search missed the lowest heap, by 2.0 eV.", "doubts": ["Some of these results are doubtful; see the notes after them."], "energies_eV": {"heaped less flat, for the whole cluster (positive if flat is lower)": {"r²SCAN+rVV10": 1.69, "PBEsol": 2.49, "rev-vdW-DF2": 1.96, "HSE06+D3(BJ)": 1.16}, "binding per atom, against lone adatoms": {"r²SCAN+rVV10": 0.03, "PBEsol": 0.04, "rev-vdW-DF2": 0.03, "HSE06+D3(BJ)": 0.02}, "binding of the last atom, against a lone adatom": {"r²SCAN+rVV10": 0.06, "PBEsol": 0.08, "rev-vdW-DF2": 0.07, "HSE06+D3(BJ)": 0.04}, "energy per atom over the bulk metal": {"r²SCAN+rVV10": 1.55, "PBEsol": 1.38, "rev-vdW-DF2": 1.42}, "binding per atom, against free atoms": {"r²SCAN+rVV10": 3.3, "PBEsol": 4.08, "rev-vdW-DF2": 3.46, "HSE06+D3(BJ)": 2.44}}, "agreement_on_the_sign": {"heaped less flat, for the whole cluster (positive if flat is lower)": "all 4 methods agree", "binding per atom, against lone adatoms": "too close to tell, as a value is within 0.04 eV of zero"}, "structures_in_r²SCAN+rVV10": {"surface_cell_ang": [[12.69, 0.0], [6.34, 10.99]], "flat": {"shape": "a line", "raised_atoms": 0, "distances_between_neighbours_ang": [3.12], "each_atom's_nearest_in_the_slab_ang": ["S 2.07, S 2.10, S 2.12", "S 2.07, S 2.10, S 2.12"], "heights_over_the_clean_slab's_highest_atom_but_H_ang": [0.98, 0.98], "largest_move_of_a_slab_atom_but_H_ang": 0.12, "bader_charge_e": 0.77, "atoms'_Hirshfeld_moments_muB": [0.0, 0.0], "moment_of_the_cell_muB": 0.0, "highest_filled_and_lowest_empty_level_on_the_mesh_from_the_vacuum_eV": [-5.33, -3.83], "binding_within_the_cluster_lifted_off_and_frozen_eV": 0.93, "binding_of_that_frozen_cluster_to_the_slab_eV": 5.68, "distance_to_its_periodic_image_ang": 9.6, "atoms_from_its_middle_ang": ["Ni -0.78 -1.35 0.00", "Ni 0.78 1.35 0.00"], "nearest_slab_atoms_ang": ["S 0.88 -0.51 -0.91", "S -0.83 2.32 -0.94", "S -2.42 -0.44 -0.94", "S -0.79 -3.26 -0.93", "S 2.43 2.31 -0.93", "Mo 0.80 1.38 -2.56", "Mo -0.79 -1.38 -2.56"]}, "heaped": {"shape": "a line", "raised_atoms": 1, "distances_between_neighbours_ang": [2.19], "each_atom's_nearest_in_the_slab_ang": ["S 3.74", "S 2.16, S 2.16, S 2.16"], "heights_over_the_clean_slab's_highest_atom_but_H_ang": [3.28, 1.09], "largest_move_of_a_slab_atom_but_H_ang": 0.09, "bader_charge_e": 0.33, "atoms'_Hirshfeld_moments_muB": [1.7, 0.4], "moment_of_the_cell_muB": 2.0, "highest_filled_and_lowest_empty_level_on_the_mesh_from_the_vacuum_eV": [-5.09, -4.44], "binding_within_the_cluster_lifted_off_and_frozen_eV": 2.06, "binding_of_that_frozen_cluster_to_the_slab_eV": 2.85, "distance_to_its_periodic_image_ang": 12.7, "atoms_from_its_middle_ang": ["Ni 0.00 0.00 1.09", "Ni 0.00 0.00 -1.09"], "nearest_slab_atoms_ang": ["S 0.00 -1.90 -2.13", "S -1.65 0.95 -2.13", "S 1.64 0.95 -2.13", "Mo 0.00 0.00 -3.70"]}}, "states_in_HSE06+D3(BJ)": {"flat": {"moment_of_the_cell_muB": 0.0, "highest_filled_and_lowest_empty_level_on_the_mesh_from_the_vacuum_eV": [-5.67, -3.63]}, "heaped": {"moment_of_the_cell_muB": 2.0, "highest_filled_and_lowest_empty_level_on_the_mesh_from_the_vacuum_eV": [-5.19, -3.83]}, "clean slab": {"band_edges_from_the_vacuum_on_a_3x3_mesh_through_Gamma_eV": [-6.38, -4.23]}, "D3's_part_of_heaped_less_flat_which_can_jump_with_coordination_eV": 0.25}, "lone_adatom": {"binding_against_the_free_atom_eV": {"r²SCAN+rVV10": 3.27, "PBEsol": 4.04, "rev-vdW-DF2": 3.42, "HSE06+D3(BJ)": 2.42}, "in_r²SCAN+rVV10": {"each_atom's_nearest_in_the_slab_ang": ["S 2.10, S 2.10, S 2.10"], "heights_over_the_clean_slab's_highest_atom_but_H_ang": [0.96], "largest_move_of_a_slab_atom_but_H_ang": 0.08, "bader_charge_e": 0.41, "atoms'_Hirshfeld_moments_muB": [0.0], "moment_of_the_cell_muB": 0.0, "highest_filled_and_lowest_empty_level_on_the_mesh_from_the_vacuum_eV": [-5.65, -3.93]}}, "free_atom's_unpaired_electrons": {"r²SCAN+rVV10": 2.0, "PBEsol": 2.0, "rev-vdW-DF2": 2.0, "HSE06+D3(BJ)": 2.0}, "bulk_metal_cohesive_energy_eV": {"r²SCAN+rVV10": 4.85, "PBEsol": 5.46, "rev-vdW-DF2": 4.88}, "clean_slab_in_r²SCAN+rVV10": {"band_edges_from_the_vacuum_on_a_3x3_mesh_through_Gamma_eV": [-6.16, -4.39]}, "notes_on_the_results": {"doubts": ["The program questioned the state or energy of the lone adatom in HSE06+D3(BJ) (dispersion_reference_change), the flat cluster in HSE06+D3(BJ) (dispersion_reference_change) and the free atom in rev-vdW-DF2 (unfinished_search)."]}, "run_times": ["relaxations with a learned potential, and not DFT, 6 runs (49 to 50 atoms): 1 to 6 s each on one shared H100.", "search for a cluster's structures on the learned potential PET-MAD-S v1.6.0, 2 runs (49 to 50 atoms): 123 to 244 s each on 8 vCPUs (AMD EPYC).", "search for a cluster's structures on the learned potential PET-OMat-S v1.0.0, 2 runs (49 to 50 atoms): 65 to 136 s each on 8 vCPUs (AMD EPYC, Intel Xeon).", "r²SCAN+rVV10 points of a first look at a cluster, in the DFT code, 11 runs (49 to 50 atoms): 59 to 351 s each on 8 vCPUs (AMD EPYC, Intel Xeon).", "r²SCAN+rVV10 points of a first look at a cluster (first steps chosen on PET-MAD-S v1.6.0, corrected to them), in the DFT code, 6 runs (49 to 50 atoms): 83 to 275 s each on 8 vCPUs (AMD EPYC, Intel Xeon).", "r²SCAN+rVV10 points of a first look at a cluster (first steps chosen on PET-OMat-S v1.0.0, corrected to them), in the DFT code, 5 runs (49 to 50 atoms): 82 to 353 s each on 8 vCPUs (AMD EPYC).", "r²SCAN+rVV10 points that relax a cluster, in the DFT code, 3 runs (49 to 50 atoms): 88 to 112 s each on 8 vCPUs (Intel Xeon).", "r²SCAN+rVV10 points that relax a cluster, with the search for lower states, in the DFT code, 3 runs (49 to 50 atoms): 263 to 1,016 s each on 16 vCPUs (Intel Xeon).", "PBEsol points that relax a cluster, with the search for lower states, in the DFT code, 3 runs (49 to 50 atoms): 35 to 139 s each on 16 vCPUs (AMD EPYC).", "rev-vdW-DF2 points that relax a cluster, with the search for lower states, in the DFT code, 3 runs (49 to 50 atoms): 87 to 148 s each on 16 vCPUs (AMD EPYC, Intel Xeon).", "HSE06+D3(BJ) single point of a cluster on its slab, with the search for lower states, in the DFT code, 3 runs (49 to 50 atoms): 33 to 101 s each on one H200.", "r²SCAN+rVV10 single points of a cluster lifted off its slab, with the search for lower states, in the DFT code, 2 runs (2 atoms): 366 to 376 s each on 8 vCPUs (AMD EPYC).", "r²SCAN+rVV10 scan of a sheet's lattice constant in the DFT code (3 atoms): 13 s on 8 vCPUs (AMD EPYC).", "r²SCAN+rVV10 relaxation of a clean slab (48 atoms): 125 s on 16 vCPUs (AMD EPYC).", "test of whether clusters break a slab's bonds, on the learned potential PET-MAD-S v1.6.0 (52 atoms): 132 s on 4 vCPUs (AMD EPYC).", "test of whether clusters break a slab's bonds, on the learned potential PET-OMat-S v1.0.0 (52 atoms): 93 s on 4 vCPUs (AMD EPYC).", "drawing of a cluster's random starts, 14 runs (49 to 54 atoms): 2 to 4 s each on 4 vCPUs (AMD EPYC).", "r²SCAN+rVV10 points that relax a cluster (first steps chosen on PET-MAD-S v1.6.0, corrected to them), in the DFT code (49 atoms): 118 s on 8 vCPUs (Intel Xeon).", "PBEsol scan of a sheet's lattice constant in the DFT code (3 atoms): 12 s on 8 vCPUs (AMD EPYC).", "PBEsol relaxation of a clean slab, 2 runs (48 atoms): 7 to 36 s each on 16 vCPUs (AMD EPYC).", "rev-vdW-DF2 scan of a sheet's lattice constant in the DFT code (3 atoms): 16 s on 8 vCPUs (AMD EPYC).", "rev-vdW-DF2 relaxation of a clean slab, 2 runs (48 atoms): 13 to 48 s each on 16 vCPUs (AMD EPYC).", "r²SCAN+rVV10 single point of a clean slab, with the search for lower states, in the DFT code (48 atoms): 134 s on 16 vCPUs (AMD EPYC).", "r²SCAN+rVV10 states of a free atom in the DFT code (1 atoms): 150 s on 8 vCPUs (AMD EPYC).", "r²SCAN+rVV10 relaxation of a bulk metal in the DFT code (1 atoms): 9 s on 8 vCPUs (AMD EPYC).", "r²SCAN+rVV10 single point of a clean slab, for its band edges, in the DFT code (48 atoms): 11 s on one H200.", "PBEsol single point of a clean slab, with the search for lower states, in the DFT code (48 atoms): 35 s on 16 vCPUs (AMD EPYC).", "PBEsol states of a free atom in the DFT code (1 atoms): 58 s on 8 vCPUs (AMD EPYC).", "PBEsol relaxation of a bulk metal in the DFT code (1 atoms): 9 s on 8 vCPUs (AMD EPYC).", "rev-vdW-DF2 single point of a clean slab, with the search for lower states, in the DFT code (48 atoms): 43 s on 16 vCPUs (AMD EPYC).", "rev-vdW-DF2 states of a free atom in the DFT code (1 atoms): 288 s on 8 vCPUs (AMD EPYC).", "rev-vdW-DF2 relaxation of a bulk metal in the DFT code (1 atoms): 9 s on 8 vCPUs (AMD EPYC).", "HSE06+D3(BJ) single point of a clean slab, with the search for lower states, in the DFT code (48 atoms): 298 s on 32 vCPUs (AMD EPYC).", "HSE06+D3(BJ) states of a free atom in the DFT code (1 atoms): 130 s on 8 vCPUs (AMD EPYC).", "HSE06+D3(BJ) single point of a clean slab, for its band edges, in the DFT code (48 atoms): 9 s on one H200."]}